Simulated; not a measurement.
{"formula": "RbHP2O6", "space_group": "C2/c", "property": "effective masses", "method": {"name": "r²SCAN without spin–orbit coupling or phonons, as the bare bands' conductivity masses, averaged over each edge's carriers at 300 K", "program": "The DFT code and BoltzTraP2 26.3.1", "known_error": "We have no test on bands as narrow as its holes', whose masses depend strongly on the functional, and whose real carriers often hop as small polarons, while in our tests the electrons' masses of 12 semiconductors were 8% off HSE06's."}, "notes": ["A carrier's mass is the harmonic mean over directions.", "The distance to the next band is the least at one k-point, among the states within 0.1 eV of the edge.", "Values are capped at 50 mₑ. A heavier mass is only rough, and the interpolation's noise can make it far too light.", "Coordinates of k are in the reciprocal axes of the conventional cell.", "The remaining notes are on the crystal's structure and ground state.", "The gap in r²SCAN is typically 20 to 30% too narrow, by our tests."], "values": {"electron_mass_mₑ": 0.55, "electron_masses_by_direction_mₑ": {"at 13° from the normal to the ab plane": 0.51, "along b": 0.55, "at 13° from a": 0.58}, "electron_density_of_states_mass_mₑ": 0.54, "effective_density_of_conduction_states_at_300_K_per_cm3": 1e+19, "conduction_bottom_at": "Γ", "distance_to_the_next_conduction_band_eV": 1.93, "hole_mass_mₑ": 9.9, "hole_masses_by_direction_mₑ": {"at 11° from the normal to the bc plane": 3.7, "at 11° from c": 40, "along b": "over 50"}, "hole_density_of_states_mass_mₑ": 14, "effective_density_of_valence_states_at_300_K_per_cm3": 1.4e+21, "valence_top_at": "near k = (0, 0.58, 0)", "distance_to_the_next_valence_band_eV": 0.01}, "structure": {"cell": {"a": 10.53, "b": 12.567, "c": 4.593, "beta": 105.32}, "sites": [["Rb", "4e", 0, 0.1419, 0.25], ["H", "4e", 0, 0.6532, 0.25], ["P", "8f", 0.1907, 0.4295, 0.0838], ["O", "8f", 0.0983, 0.3397, 0.9513], ["O", "8f", 0.1468, 0.4663, 0.3771], ["O", "8f", 0.1665, 0.0893, 0.8487]], "relaxed_in": "r²SCAN", "starting_structure": "a guess, made by putting other elements into another crystal's structure, and relaxing or resizing it with learned potentials"}, "ground_state": {"method": "r²SCAN", "program": "dft", "energy_above_hull_meV_per_atom": 0, "magnetic_order": "none"}, "notes_on_the_results": {"notes": ["The valence band comes within 0.02 eV of its top at Γ too.", "Holes, whose edge lies at a point near k = (0, 0.58, 0): 3.74 mₑ at 11° from the normal to the bc plane, 39.9 at 11° from c and 82 along b, with a harmonic mean of 9.86. Their band comes within 0.02 eV of that edge at Γ, where the gap counts as direct. Their density-of-states mass, with all bands and valleys, is 14.3 mₑ. At the edge's own wavevector, the next band lies 0.14 eV lower. Among the states within 0.1 eV of the edge, that vertical distance falls to about 0.01 eV."]}, "run_times": {"this_property": ["r²SCAN single point with band energies, 5 runs (20 atoms, 36 k-points): from 8 s (bands at 63 k-points) to 11 s (bands at 320 k-points) on 16 vCPUs, summing to 47 s.", "r²SCAN single point with band energies (20 atoms, 36 k-points, bands at 1 k-point): 11 s on 4 vCPUs (Intel Xeon).", "BoltzTraP2, band interpolation and Boltzmann transport (20 atoms, 6 bands, 523 irreducible k-points): 8 s on 4 vCPUs (AMD EPYC).", "Together these used 14 vCPU-minutes."]}}